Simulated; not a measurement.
{"title": "Ordered monolayers of R–PO(OH)₂ (R = octadecyl) on bare Co(0001)", "method": "Plane-wave PAW DFT in VASP 6.6.1, at 0 K with no vibrations. rev-vdW-DF2 relaxed the structures, and r²SCAN+rVV10, optB88-vdW and BEEF-vdW are single points on those. The three vdW-DFs use VASP's recommended PAW datasets at 500 eV, and r²SCAN+rVV10 harder ones at 600 eV. The single points have real-space projectors, a dipole correction and on a metal a finer mesh of k-points than the relaxations. Smearing is Gaussian, of 0.15 eV on a metal and otherwise 0.03, and energies are extrapolated to none. At each density, rigid molecules with extended chains were packed from random starts, the learned potential PET-MAD-S with D3 relaxed and varied the best of those, and DFT relaxed the lowest few. The free molecule is the lowest of up to four conformers, with its chain extended. A second search on the potential began from the lowest arrangements of the heads and their protons that it had found with ethyl tails. The face is a ferromagnet, with collinear spins.", "known_errors": "This kind of calculation missed our marks against measured monolayers, each of which was compared at its measured density, or else at the one with the lowest energy per molecule. For 33 layers the change of work function was off by 0.5 to 0.6 eV (69 to 87%, by the functional), mostly too negative, which is about as poor as guessing one value. Only 8 of those were measured from a clean face, and there rev-vdW-DF2 was off by 0.4 eV (56%). The tilts of 22 were off by 23° (109%), mostly too large. The thicknesses of 13 were off by 18%, and the densities of 18 by 19%, both mostly too small. The energies are unchecked. A second, harder search of 55 random layers found a packing over 0.1 eV lower for 3 of them, by up to 0.3 eV (16%). It moved their changes of work function, which depend strongly on the packing, by about 0.14 eV (12%) on average, and by up to 1.6 eV. Finer k-points moved 16 layers' energies by at most 0.02 eV (0.3% on average). The layer is a perfect crystal with at most three molecules in its cell, on a flat face. So small a cell can space the heads unevenly, which overstates a layer's crowding. A real layer has disordered chains, domains and pinholes, and may rebuild the face, as thiolates do on Cu, Ag and Au by binding adatoms. The search started from the stated form of the head, with acidic protons free to move, so another form may be lower. No barrier to forming the layer, or to its falling apart, was calculated. The energies leave out the entropy that a gas loses on binding, and any solvent, so they don't by themselves say which density forms. ", "face": {"name": "bare Co(0001)", "made": "The slab was cut from the bulk crystal, with 4 atomic layers. The lowest 2 are held at the bulk's places. It keeps the lattice constants of r²SCAN+rVV10, and was relaxed again in each layer's own cell."}, "molecule": {"formula": "C₁₈H₃₉O₃P", "smiles": "OP(=O)(O)CCCCCCCCCCCCCCCCCC", "R": "octadecyl"}, "equation": "R–PO(OH)₂ → RPO₃H* + ½ H₂", "notation": "* marks what is on the face, and a negative energy is downhill from the clean face and the gas. A tilt is from the face's normal, and the thickness runs from the clean face's highest atom to each molecule's highest, both other than H, and is averaged over the cell's molecules. The change of work function is that of the vacuum level over the face, against that under the slab. The change of moment is the whole cell's spin less the clean slab's, and is uncertain by about 0.2 μB, a third of a thiolate's.", "layers": [{"molecules_per_nm²": 4.76, "area_per_molecule_Å²": 21.0, "molecules_in_the_cell": 1, "k_points": "8×10, and 6×7 in r²SCAN+rVV10", "energy_of_the_equation_per_molecule_eV": {"rev-vdW-DF2": -3.15, "r²SCAN+rVV10": -3.27, "optB88-vdW": -3.89, "BEEF-vdW": -2.33}, "energy_per_area_in_rev-vdW-DF2_eV_per_nm²": -15.0, "change_of_work_function_eV": {"rev-vdW-DF2": -1.62, "r²SCAN+rVV10": -1.66, "optB88-vdW": -1.58, "BEEF-vdW": -1.43}, "change_of_moment_per_molecule_μB": {"rev-vdW-DF2": 0.0, "r²SCAN+rVV10": 0.3, "optB88-vdW": 0.0, "BEEF-vdW": 0.0}, "work_function_of_the_clean_slab_eV": {"rev-vdW-DF2": 5.23, "r²SCAN+rVV10": 5.12, "optB88-vdW": 5.24, "BEEF-vdW": 5.14}, "tilt_of_each_tail_degrees": [32], "thickness_Å": 22.8, "gauche_bonds_within_the_cell's_tails": 0, "each_molecule's_bonds_to_the_face_Å": ["O–Co 2.04, O–Co 2.12, O–Co 2.26"], "packings_relaxed_with_the_potential": 239, "DFT's_other_packings_above_it_eV_per_molecule": [0.08, 0.11]}, {"molecules_per_nm²": 3.81, "area_per_molecule_Å²": 26.3, "molecules_in_the_cell": 1, "k_points": "7×10, and 5×7 in r²SCAN+rVV10", "energy_of_the_equation_per_molecule_eV": {"rev-vdW-DF2": -3.04, "r²SCAN+rVV10": -3.31, "optB88-vdW": -3.79, "BEEF-vdW": -1.91}, "energy_per_area_in_rev-vdW-DF2_eV_per_nm²": -11.6, "change_of_work_function_eV": {"rev-vdW-DF2": -1.5, "r²SCAN+rVV10": -1.58, "optB88-vdW": -1.45, "BEEF-vdW": -1.34}, "change_of_moment_per_molecule_μB": {"rev-vdW-DF2": 0.0, "r²SCAN+rVV10": 0.4, "optB88-vdW": 0.0, "BEEF-vdW": 0.1}, "work_function_of_the_clean_slab_eV": {"rev-vdW-DF2": 5.23, "r²SCAN+rVV10": 5.12, "optB88-vdW": 5.23, "BEEF-vdW": 5.14}, "tilt_of_each_tail_degrees": [52], "thickness_Å": 17.4, "gauche_bonds_within_the_cell's_tails": 0, "each_molecule's_bonds_to_the_face_Å": ["O–Co 2.06, O–Co 2.10, O–Co 2.21"], "packings_relaxed_with_the_potential": 239, "DFT's_other_packings_above_it_eV_per_molecule": [0.04, 0.06]}, {"molecules_per_nm²": 3.17, "area_per_molecule_Å²": 31.5, "molecules_in_the_cell": 1, "k_points": "6×10, and 4×7 in r²SCAN+rVV10", "energy_of_the_equation_per_molecule_eV": {"rev-vdW-DF2": -3.11, "r²SCAN+rVV10": -3.25, "optB88-vdW": -3.85, "BEEF-vdW": -2.29}, "energy_per_area_in_rev-vdW-DF2_eV_per_nm²": -9.9, "change_of_work_function_eV": {"rev-vdW-DF2": -1.09, "r²SCAN+rVV10": -1.17, "optB88-vdW": -1.04, "BEEF-vdW": -0.94}, "change_of_moment_per_molecule_μB": {"rev-vdW-DF2": 0.1, "r²SCAN+rVV10": 0.4, "optB88-vdW": 0.1, "BEEF-vdW": 0.1}, "work_function_of_the_clean_slab_eV": {"rev-vdW-DF2": 5.24, "r²SCAN+rVV10": 5.12, "optB88-vdW": 5.23, "BEEF-vdW": 5.13}, "tilt_of_each_tail_degrees": [57], "thickness_Å": 15.5, "gauche_bonds_within_the_cell's_tails": 0, "each_molecule's_bonds_to_the_face_Å": ["O–Co 1.98, O–Co 2.01"], "packings_relaxed_with_the_potential": 236, "DFT's_other_packings_above_it_eV_per_molecule": [0.01, 0.12, 0.17]}], "between_the_densities": {"molecules_per_nm²_with_the_lowest_energy_per_molecule": {"rev-vdW-DF2": 4.76, "r²SCAN+rVV10": 3.81, "optB88-vdW": 4.76, "BEEF-vdW": 4.76}, "one_density_is_within_0.05_eV_of_the_lowest_in_every_method": true, "energy_of_each_added_molecule_eV": {"from 3.17 to 3.81 per nm²": {"rev-vdW-DF2": -2.7, "r²SCAN+rVV10": -3.6, "optB88-vdW": -3.5, "BEEF-vdW": 0.0}, "from 3.81 to 4.76 per nm²": {"rev-vdW-DF2": -3.6, "r²SCAN+rVV10": -3.1, "optB88-vdW": -4.3, "BEEF-vdW": -4.0}}, "note": "An added molecule's energy is a small difference between two layers, which magnifies their errors several times."}, "structure_of_one_layer": {"molecules_per_nm²": 4.76, "cell_Å": [[-4.927, 0.0, 0.0], [0.0, -4.267, 0.0], [0.0, 0.0, 54.0]], "atoms_Å": ["Co -3.69 -0.71 1.00 held", "Co -2.46 -1.42 3.00 held", "Co -3.70 -0.71 5.02", "Co -2.46 -1.42 6.93", "Co -1.23 -0.71 1.00 held", "Co 0.00 -1.42 3.00 held", "Co -1.23 -0.71 5.04", "Co 0.02 -1.43 6.96", "Co -2.46 -2.84 1.00 held", "Co -1.23 -3.56 3.00 held", "Co -2.45 -2.86 5.04", "Co -1.24 -3.59 7.05", "Co 0.00 -2.84 1.00 held", "Co -3.69 -3.56 3.00 held", "Co -0.01 -2.85 5.05", "Co -3.68 -3.54 6.96", "O 5.80 -10.65 8.68", "P 4.87 -11.25 9.77", "O 3.91 -12.29 9.15", "O 4.02 -10.13 10.48", "C 5.95 -11.95 11.03", "C 5.38 -12.23 12.42", "C 6.48 -12.76 13.34", "C 6.01 -13.19 14.73", "C 7.17 -13.66 15.60", "C 6.78 -14.18 16.98", "C 8.00 -14.60 17.80", "C 7.68 -15.17 19.18", "C 8.94 -15.56 19.95", "C 8.67 -16.16 21.33", "C 9.96 -16.53 22.07", "C 9.72 -17.14 23.46", "C 11.02 -17.49 24.18", "C 10.80 -18.11 25.56", "C 12.11 -18.46 26.27", "C 11.91 -19.06 27.66", "C 13.22 -19.41 28.37", "C 13.01 -19.99 29.76", "H 3.89 -9.27 9.90", "H 6.39 -12.86 10.58", "H 6.78 -11.22 11.10", "H 4.95 -11.30 12.84", "H 4.56 -12.97 12.35", "H 6.97 -13.63 12.84", "H 7.27 -11.99 13.44", "H 5.48 -12.35 15.22", "H 5.26 -14.00 14.63", "H 7.72 -14.46 15.06", "H 7.89 -12.83 15.71", "H 6.22 -13.40 17.53", "H 6.08 -15.04 16.88", "H 8.68 -13.74 17.91", "H 8.57 -15.36 17.22", "H 7.02 -16.06 19.07", "H 7.10 -14.43 19.76", "H 9.59 -14.67 20.06", "H 9.53 -16.28 19.35", "H 8.09 -15.44 21.94", "H 8.04 -17.06 21.23", "H 10.54 -17.23 21.46", "H 10.59 -15.62 22.18", "H 9.09 -18.04 23.36", "H 9.13 -16.43 24.08", "H 11.64 -16.58 24.28", "H 11.60 -18.20 23.55", "H 10.22 -17.41 26.19", "H 10.18 -19.02 25.47", "H 12.69 -19.16 25.65", "H 12.73 -17.55 26.36", "H 11.28 -19.98 27.58", "H 11.33 -18.36 28.29", "H 13.79 -20.12 27.74", "H 13.84 -18.50 28.43", "H 12.50 -19.28 30.42", "H 12.40 -20.91 29.73", "H 13.97 -20.25 30.24"]}, "run_times": ["rev-vdW-DF2 relaxation of a molecule in VASP, with the learned potential PET-MAD-S choosing the steps, 3 runs (61 atoms): 573 to 789 s each on 32 vCPUs (AMD EPYC).", "single points of a molecule in VASP, in rev-vdW-DF2, optB88-vdW, BEEF-vdW (61 atoms): 480 s on 32 vCPUs (AMD EPYC).", "single points of a molecule in VASP, in r²SCAN+rVV10 (61 atoms): 666 s on 32 vCPUs (Intel Xeon).", "rev-vdW-DF2 relaxation of a molecule in VASP, with the learned potential PET-MAD-S choosing the steps (2 atoms): 160 s on 8 vCPUs (AMD EPYC).", "single points of a molecule in VASP, in rev-vdW-DF2, optB88-vdW, BEEF-vdW (2 atoms): 206 s on 8 vCPUs (AMD EPYC).", "single points of a molecule in VASP, in r²SCAN+rVV10 (2 atoms): 183 s on 8 vCPUs (AMD EPYC).", "search over packings with the learned potential PET-MAD-S and D3, 18 runs (28 to 84 atoms): 163 to 931 s each on 16 vCPUs (AMD EPYC, Intel Xeon).", "rev-vdW-DF2 relaxation in VASP, with the learned potential PET-MAD-S choosing the steps, 13 runs (76 to 84 atoms): 3,868 to 36,483 s each on 32 vCPUs (AMD EPYC, Intel Xeon).", "rev-vdW-DF2 relaxation in VASP, with the learned potential PET-MAD-S choosing the steps, 8 runs (16 to 24 atoms): 1,502 to 5,169 s each on 16 vCPUs (AMD EPYC, Intel Xeon).", "single points in VASP, in rev-vdW-DF2, optB88-vdW, BEEF-vdW, with spin, 10 runs (16 to 84 atoms): 2,461 to 9,124 s each on 32 vCPUs (AMD EPYC, Intel Xeon).", "single points in VASP, in r²SCAN+rVV10, with spin, 6 runs (16 to 84 atoms): 3,615 to 17,090 s each on 32 vCPUs (AMD EPYC, Intel Xeon)."]}